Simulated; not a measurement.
{"material": "Fm-3m BaF₂(111) on Fm-3m PrN(100)", "family": "junctions of semiconductors and insulators", "design": {"substrate": "PrN", "film": "BaF2", "fit": 1}, "method": "One abrupt interface between two stoichiometric slabs in vacuum, at 0 K, with the film strained to the substrate. Indices are on the axes of each space group's standard setting. Each crystal was relaxed beforehand in r²SCAN+rVV10 in VASP. The learned potential PET-MAD ranked its faces and endings, and with D3 chose the arrangement, and but for magnetic metals and some other magnets set the film's thinning and inner displacements and each slab's far face, which DFT holds as they are. r²SCAN+rVV10 in our DFT code (PAW, 480 eV, dipole correction) relaxed up to 6 Å on each side of the interface, and the same atoms of each slab alone, for up to three pairs of endings. The values are those of the pair with the highest work of separation less the cost of its two cuts, which is the potential's less what the bare slabs gain in DFT. Band edges are those of the unstrained bulk crystals in HSE06, plus any spin–orbit shift from r²SCAN in VASP, lined up by the atoms' potentials in each slab's middle, and followed to the interface along any field there.", "check_against_measurements": {"summary": "The valence offsets were compared with published measurements on 103 pairs, whatever face was measured, and the conduction offsets on 40, many of them derived from measured gaps. They were 0.91 and 0.93 eV off (root mean square). Half of the valence offsets were within 0.38 eV, but 19 missed by over 1 eV, and the worst by 3.9 eV. Sorted afterwards, those with a face that is said to be made neutral by a partly filled plane, or with a warning of a field, did no better than predicting no change, and those with a gap of over 6 eV were about 1.2 eV off. The work and the dipole are unchecked. About a fifth of the library was added after this comparison: most of its magnets, ordered alloys and semimetals, every crystal of over 24 atoms, and those with Pr, Nd or a noble gas.", "properties": {"valence offset": {"bar": "missed, with a mean error in a change of 0.92 eV, against a bar of 0.35 and 1.76 for predicting no change", "least_change_taken_as_resolved": "0.95 eV"}, "conduction offset": {"bar": "missed, with a mean error in a change of 0.70 eV, against a bar of 0.35 and 1.42 for predicting no change", "least_change_taken_as_resolved": "0.95 eV"}}}, "known_limit": "Our DFT code often warns that a k-mesh, which is shifted off Γ, lacks the crystal's symmetry. For 107 bulk crystals with that warning, the HSE06 gaps were within 0.1 eV of VASP's. Its effect on the slabs is untested.", "warnings": ["The 4f electrons of Pr are held in the core, as for a trivalent atom, by pslibrary's PAW files with an added f projector that was set by agreement with VASP.", "In real PrN, 4f levels can lie inside this gap, which may then be narrower, and neither code has them.", "Nothing tests how far the two crystals would react in time, or whether this interface could be grown. Other faces, endings or oxygen contents can give very different values."], "caution": "Some of these results are doubtful; see the notes after them.", "substrate": {"formula": "PrN", "space_group": "Fm-3m", "lattice_lengths_A": [5.202, 5.202, 5.202], "face": "(100)", "cells_in_the_ending": 1, "outer_planes_before_relaxing": "PrN, PrN at 2.6 Å", "on_the_relaxed_bare_face": "each element's outermost atom lies at a depth of 0.0 Å for Pr and 0.1 Å for N", "hse06_gap_eV": 0.42, "r2scan_rvv10_gap_without_spin_orbit_coupling_eV": 0.06, "spin_orbit_coupling_included": true, "bare_ionisation_energy_eV": 3.54, "bare_electron_affinity_eV": 3.12}, "film": {"formula": "BaF2", "space_group": "Fm-3m", "lattice_lengths_A": [6.155, 6.155, 6.155], "face": "(111)", "cells_in_the_ending": 1, "outer_planes_before_relaxing": "F, Ba at 0.9 Å, F at 1.8 Å", "on_the_relaxed_bare_face": "each element's outermost atom lies at a depth of 0.0 Å for F and 0.8 Å for Ba", "note": "The lattice lengths are the unstrained crystal's, and the bare levels the strained film's.", "hse06_gap_eV": 8.84, "r2scan_rvv10_gap_without_spin_orbit_coupling_eV": 7.31, "spin_orbit_coupling_included": true, "bare_ionisation_energy_eV": 9.05, "bare_electron_affinity_eV": 0.21}, "fit": "5 cells of BaF₂(111) on 6 of PrN(100), with [1-21] along [011], in 81.2 Å² and 198 atoms; the film is strained by +1.4% and −2.4% in the plane and +0.5% along its normal", "values": {"valence_offset_eV": -6.03, "conduction_offset_eV": 2.39, "work_of_separation_J_per_m2": 0.66, "shortest_distance_across_A": 2.53, "interface_dipole_eV": -0.52, "alignment": "straddling (type I), with the lower conduction edge in PrN and the higher valence edge in PrN"}, "standard_errors": {}, "definitions": {"valence_offset_eV": "The film's valence edge less the substrate's.", "conduction_offset_eV": "The film's conduction edge less the substrate's.", "work_of_separation_J_per_m2": "The energy to part the interface into two relaxed slabs, with the film still strained.", "shortest_distance_across_A": "The shortest distance between an atom of the substrate and one of the film.", "interface_dipole_eV": "How far joining raises the film's levels against the substrate's, from where a common vacuum level puts them."}, "search": ["the learned potential PET-MAD, with D3's dispersion, relaxed 32 placings, and has a work of separation of 0.88 J/m² for this one", "PrN ends, before relaxing and in one cell of its face, in PrN, PrN at 2.6 Å", "BaF₂ ends, before relaxing and in one cell of its face, in F, Ba at 0.9 Å, F at 1.8 Å", "the potential has no spin, and was given La in place of Pr"], "other_endings": [], "bonding": "shortest distance across 2.53 Å (F–Pr, the film's atom first); contacts within 1.17 times their covalent radii and 0.7 Å of both atoms' shortest: F–Pr 6.2 per nm² at 2.53–2.81 Å, Ba–Pr 1.2 per nm² at 3.74 Å", "structure": {"cell_A": [[-7.357, 0.0, 0.0], [-3.679, -11.036, 0.0], [0.0, 0.0, 56.0]], "symbols": "Pr N Pr N Pr N Pr N Pr N Pr N Pr N Pr N Pr N Pr N Pr N Pr N Pr N Pr N Pr N Pr N Pr N Pr N Pr N Pr N Pr N Pr N Pr N Pr N Pr N Pr N Pr N Pr N Pr N Pr N Pr N Pr N Pr N Pr N Pr N Pr N Pr N Pr N Pr N Pr N Pr N Pr N Pr N Pr N Pr N Pr N Pr N Pr N Pr N Pr N Pr N Pr N Pr N Pr N F Ba F F Ba F F Ba F F Ba F F Ba F F Ba F F Ba F F Ba F F Ba F F Ba F F Ba F F Ba F F Ba F F Ba F F Ba F F Ba F F Ba F F Ba F F Ba F F Ba F F Ba F F Ba F F Ba F F Ba F F Ba F F Ba F F Ba F F Ba F F Ba F F Ba F", "substrate_atoms": 108, "positions_from_the_learned_potential_A": [[-7.36, -7.36, 6.5], [-5.52, -5.53, 6.61], [-5.52, -5.52, 9.07], [-7.36, -7.35, 8.98], [-3.68, -3.68, 11.7], [-5.52, -5.52, 11.7], [-5.52, -5.52, 14.3], [-7.36, -3.68, 14.3], [-7.36, -7.36, 16.9], [-5.52, -5.52, 16.9], [-5.52, -5.52, 19.51], [-3.68, -7.36, 19.51], [-7.36, -7.36, 22.11], [-5.52, -5.52, 22.11], [-5.5, -5.53, 24.73], [-7.36, -7.34, 24.8], [-7.35, -7.28, 27.34], [-5.5, -5.49, 27.15], [-7.36, -3.68, 6.5], [-5.52, -1.85, 6.61], [-5.52, -1.84, 9.07], [-7.36, -3.68, 8.98], [-3.68, -0.0, 11.7], [-5.52, -1.84, 11.7], [-5.52, -1.84, 14.3], [-7.36, -0.0, 14.3], [-7.36, -3.68, 16.9], [-5.52, -1.84, 16.9], [-5.52, -1.84, 19.51], [-3.68, -3.68, 19.51], [-7.36, -3.68, 22.11], [-5.52, -1.84, 22.11], [-5.5, -1.83, 24.73], [-7.36, -3.67, 24.82], [-7.36, -3.67, 27.25], [-5.49, -1.89, 27.15], [-3.68, -7.36, 6.5], [-1.84, -5.53, 6.61], [-9.2, -5.52, 9.07], [-3.68, -7.35, 8.98], [-7.36, -3.68, 11.7], [-1.84, -5.52, 11.7], [-1.84, -5.52, 14.3], [-3.68, -3.68, 14.3], [-3.68, -7.36, 16.9], [-9.2, -5.52, 16.9], [-1.84, -5.52, 19.51], [-7.36, -7.36, 19.51], [-3.68, -7.36, 22.11], [-1.84, -5.52, 22.11], [-1.86, -5.53, 24.74], [-3.67, -7.37, 24.76], [-3.68, -7.41, 27.36], [-1.87, -5.55, 27.2], [-3.68, -3.68, 6.5], [-1.84, -1.85, 6.61], [-1.84, -1.84, 9.07], [-3.68, -3.68, 8.98], [-0.0, -0.0, 11.7], [-1.84, -1.84, 11.7], [-1.84, -1.84, 14.3], [-3.68, -0.0, 14.3], [-3.68, -3.68, 16.9], [-1.84, -1.84, 16.9], [-1.84, -1.84, 19.51], [-7.36, -3.68, 19.51], [-3.68, -3.68, 22.11], [-1.84, -1.84, 22.11], [-1.86, -1.83, 24.74], [-3.66, -3.68, 24.72], [-3.68, -3.68, 27.33], [-1.87, -1.82, 27.2], [-7.36, -11.03, 6.5], [-5.52, -9.2, 6.61], [-5.52, -9.2, 9.07], [-7.36, -11.03, 8.98], [-3.68, -7.36, 11.7], [-5.52, -9.2, 11.7], [-5.52, -9.2, 14.3], [-7.36, -7.36, 14.3], [-3.68, 0.0, 16.9], [-5.52, -9.2, 16.9], [-5.52, -9.2, 19.51], [-0.0, 0.0, 19.51], [-3.68, 0.0, 22.11], [-5.52, -9.2, 22.11], [-5.52, -9.2, 24.76], [-7.35, -11.02, 24.76], [-7.36, -10.99, 27.35], [-5.53, -9.13, 27.21], [-11.03, -11.03, 6.5], [-9.2, -9.2, 6.61], [-9.2, -9.2, 9.07], [-3.68, -11.03, 8.98], [-7.36, -7.36, 11.7], [-9.2, -9.2, 11.7], [-9.2, -9.2, 14.3], [-3.68, -7.36, 14.3], [0.0, 0.0, 16.9], [-9.2, -9.2, 16.9], [-9.2, -9.2, 19.51], [-7.36, -11.04, 19.51], [0.0, 0.0, 22.11], [-9.2, -9.2, 22.11], [-9.2, -9.2, 24.76], [-7.36, -0.02, 24.8], [-7.35, -0.07, 27.34], [-9.22, -9.28, 27.21], [-2.25, -5.91, 49.5], [-3.46, -8.12, 48.66], [-4.67, -5.91, 47.73], [-3.48, -8.11, 46.01], [-4.69, -5.91, 45.08], [-2.2, -5.91, 44.17], [-4.7, -5.91, 42.4], [-2.23, -5.91, 41.5], [-3.43, -8.11, 40.6], [-2.25, -5.91, 38.83], [-3.45, -8.11, 37.93], [-4.66, -5.91, 37.03], [-3.47, -8.11, 35.26], [-4.67, -5.91, 34.4], [-2.2, -5.89, 33.41], [-4.72, -5.9, 31.64], [-2.19, -5.88, 30.8], [-3.46, -7.99, 29.85], [-5.93, -8.11, 49.5], [-7.14, -10.32, 48.66], [-8.35, -8.12, 47.73], [-7.16, -10.32, 46.01], [-8.37, -8.11, 45.08], [-5.88, -8.11, 44.17], [-8.38, -8.11, 42.4], [-5.91, -8.11, 41.5], [-7.11, -10.32, 40.6], [-5.93, -8.11, 38.83], [-7.13, -10.32, 37.93], [-8.34, -8.11, 37.03], [-7.15, -10.32, 35.26], [-8.35, -8.11, 34.41], [-5.87, -8.12, 33.43], [-8.37, -8.1, 31.67], [-5.88, -8.18, 30.84], [-7.14, -10.44, 29.85], [-2.25, -1.49, 49.5], [-3.46, -3.7, 48.66], [-4.67, -1.49, 47.73], [-3.48, -3.7, 46.01], [-4.69, -1.49, 45.08], [-2.2, -1.49, 44.17], [-4.7, -1.49, 42.4], [-2.23, -1.49, 41.5], [-3.43, -3.7, 40.6], [-2.25, -1.49, 38.83], [-3.45, -3.7, 37.93], [-4.66, -1.49, 37.03], [-3.47, -3.7, 35.26], [-4.67, -1.49, 34.4], [-2.2, -1.51, 33.41], [-4.72, -1.5, 31.64], [-2.19, -1.52, 30.8], [-3.45, -3.7, 29.86], [-9.61, -10.32, 49.5], [-7.14, -1.5, 48.66], [-4.67, -10.32, 47.73], [-7.16, -1.49, 46.01], [-4.69, -10.32, 45.08], [-9.56, -10.32, 44.17], [-4.7, -10.32, 42.4], [-9.58, -10.32, 41.5], [-7.11, -1.49, 40.6], [-9.61, -10.32, 38.83], [-7.13, -1.49, 37.93], [-4.66, -10.32, 37.03], [-7.15, -1.49, 35.26], [-4.67, -10.33, 34.41], [-9.55, -10.31, 33.43], [-4.69, -10.33, 31.67], [-9.56, -10.26, 30.85], [-7.15, -1.29, 29.76], [-5.93, -3.7, 49.5], [-7.14, -5.91, 48.66], [-8.35, -3.7, 47.73], [-7.16, -5.91, 46.01], [-8.37, -3.7, 45.08], [-5.88, -3.7, 44.17], [-8.38, -3.7, 42.4], [-5.91, -3.7, 41.5], [-7.11, -5.91, 40.6], [-5.93, -3.7, 38.83], [-7.13, -5.91, 37.93], [-8.34, -3.7, 37.03], [-7.15, -5.91, 35.26], [-8.35, -3.7, 34.41], [-5.88, -3.7, 33.4], [-8.33, -3.7, 31.63], [-5.87, -3.7, 30.84], [-7.15, -6.11, 29.77]], "relaxed_positions_A": [[-7.36, -7.36, 6.5], [-5.52, -5.53, 6.61], [-5.52, -5.52, 9.07], [-7.36, -7.35, 8.98], [-3.68, -3.68, 11.7], [-5.52, -5.52, 11.7], [-5.52, -5.52, 14.3], [-7.36, -3.68, 14.3], [-7.36, -7.36, 16.9], [-5.52, -5.52, 16.9], [-5.52, -5.52, 19.51], [-3.68, -7.36, 19.51], [-7.36, -7.36, 22.11], [-5.52, -5.52, 22.11], [-5.5, -5.53, 24.71], [-7.36, -7.34, 24.78], [-7.35, -7.28, 27.26], [-5.5, -5.49, 27.15], [-7.36, -3.68, 6.5], [-5.52, -1.85, 6.61], [-5.52, -1.84, 9.07], [-7.36, -3.68, 8.98], [-3.68, 0.0, 11.7], [-5.52, -1.84, 11.7], [-5.52, -1.84, 14.3], [-7.36, 0.0, 14.3], [-7.36, -3.68, 16.9], [-5.52, -1.84, 16.9], [-5.52, -1.84, 19.51], [-3.68, -3.68, 19.51], [-7.36, -3.68, 22.11], [-5.52, -1.84, 22.11], [-5.5, -1.83, 24.71], [-7.37, -3.68, 24.79], [-7.36, -3.67, 27.18], [-5.5, -1.88, 27.14], [-3.68, -7.36, 6.5], [-1.84, -5.53, 6.61], [-9.2, -5.52, 9.07], [-3.68, -7.35, 8.98], [-7.36, -3.68, 11.7], [-1.84, -5.52, 11.7], [-1.84, -5.52, 14.3], [-3.68, -3.68, 14.3], [-3.68, -7.36, 16.9], [-9.2, -5.52, 16.9], [-1.84, -5.52, 19.51], [-7.36, -7.36, 19.51], [-3.68, -7.36, 22.11], [-1.84, -5.52, 22.11], [-1.86, -5.53, 24.72], [-3.67, -7.37, 24.74], [-3.68, -7.4, 27.28], [-1.86, -5.54, 27.2], [-3.68, -3.68, 6.5], [-1.84, -1.85, 6.61], [-1.84, -1.84, 9.07], [-3.68, -3.68, 8.98], [0.0, 0.0, 11.7], [-1.84, -1.84, 11.7], [-1.84, -1.84, 14.3], [-3.68, 0.0, 14.3], [-3.68, -3.68, 16.9], [-1.84, -1.84, 16.9], [-1.84, -1.84, 19.51], [-7.36, -3.68, 19.51], [-3.68, -3.68, 22.11], [-1.84, -1.84, 22.11], [-1.86, -1.83, 24.72], [-3.67, -3.68, 24.71], [-3.68, -3.68, 27.27], [-1.86, -1.82, 27.2], [-7.36, -11.03, 6.5], [-5.52, -9.2, 6.61], [-5.52, -9.2, 9.07], [-7.36, -11.03, 8.98], [-3.68, -7.36, 11.7], [-5.52, -9.2, 11.7], [-5.52, -9.2, 14.3], [-7.36, -7.36, 14.3], [-3.68, 0.0, 16.9], [-5.52, -9.2, 16.9], [-5.52, -9.2, 19.51], [0.0, 0.0, 19.51], [-3.68, 0.0, 22.11], [-5.52, -9.2, 22.11], [-5.52, -9.19, 24.73], [-7.35, -11.02, 24.74], [-7.36, -10.99, 27.28], [-5.53, -9.15, 27.2], [-11.03, -11.03, 6.5], [-9.2, -9.2, 6.61], [-9.2, -9.2, 9.07], [-3.68, -11.03, 8.98], [-7.36, -7.36, 11.7], [-9.2, -9.2, 11.7], [-9.2, -9.2, 14.3], [-3.68, -7.36, 14.3], [0.0, 0.0, 16.9], [-9.2, -9.2, 16.9], [-9.2, -9.2, 19.51], [-7.36, -11.04, 19.51], [0.0, 0.0, 22.11], [-9.2, -9.2, 22.11], [-9.2, -9.2, 24.73], [-7.36, -0.01, 24.79], [-7.35, -0.07, 27.26], [-9.21, -9.25, 27.2], [-2.24, -5.9, 49.33], [-3.45, -8.11, 48.49], [-4.66, -5.91, 47.57], [-3.47, -8.11, 45.84], [-4.68, -5.9, 44.92], [-2.2, -5.9, 44.01], [-4.69, -5.9, 42.24], [-2.22, -5.9, 41.34], [-3.42, -8.11, 40.44], [-2.24, -5.9, 38.66], [-3.44, -8.11, 37.76], [-4.65, -5.9, 36.86], [-3.46, -8.11, 35.09], [-4.66, -5.91, 34.18], [-2.19, -5.89, 33.26], [-4.72, -5.89, 31.53], [-2.2, -5.87, 30.58], [-3.47, -7.98, 29.78], [-5.92, -8.11, 49.33], [-7.13, -10.32, 48.49], [-8.34, -8.11, 47.57], [-7.15, -10.32, 45.84], [-8.36, -8.11, 44.92], [-5.87, -8.11, 44.01], [-8.37, -8.11, 42.24], [-5.9, -8.11, 41.34], [-7.1, -10.32, 40.44], [-5.92, -8.11, 38.66], [-7.12, -10.32, 37.76], [-8.33, -8.11, 36.86], [-7.14, -10.32, 35.09], [-8.35, -8.1, 34.19], [-5.86, -8.13, 33.27], [-8.37, -8.11, 31.55], [-5.89, -8.18, 30.64], [-7.14, -10.44, 29.78], [-2.24, -1.49, 49.33], [-3.45, -3.7, 48.49], [-4.66, -1.49, 47.57], [-3.47, -3.7, 45.84], [-4.68, -1.49, 44.92], [-2.2, -1.49, 44.01], [-4.69, -1.49, 42.24], [-2.22, -1.49, 41.34], [-3.42, -3.7, 40.44], [-2.24, -1.49, 38.66], [-3.44, -3.7, 37.76], [-4.65, -1.49, 36.86], [-3.46, -3.7, 35.09], [-4.66, -1.49, 34.18], [-2.19, -1.51, 33.26], [-4.72, -1.5, 31.53], [-2.2, -1.52, 30.58], [-3.45, -3.69, 29.78], [-9.6, -10.32, 49.33], [-7.13, -1.49, 48.49], [-4.66, -10.32, 47.57], [-7.15, -1.49, 45.84], [-4.68, -10.32, 44.92], [-9.55, -10.32, 44.01], [-4.69, -10.32, 42.24], [-9.57, -10.32, 41.34], [-7.1, -1.49, 40.44], [-9.6, -10.32, 38.66], [-7.12, -1.49, 37.76], [-4.65, -10.32, 36.86], [-7.14, -1.49, 35.09], [-4.67, -10.33, 34.19], [-9.54, -10.31, 33.27], [-4.69, -10.32, 31.55], [-9.57, -10.25, 30.64], [-7.14, -1.33, 29.76], [-5.92, -3.7, 49.33], [-7.13, -5.91, 48.49], [-8.34, -3.7, 47.57], [-7.15, -5.9, 45.84], [-8.36, -3.7, 44.92], [-5.87, -3.7, 44.01], [-8.37, -3.7, 42.24], [-5.9, -3.7, 41.34], [-7.1, -5.9, 40.44], [-5.92, -3.7, 38.66], [-7.12, -5.9, 37.76], [-8.33, -3.7, 36.86], [-7.14, -5.9, 35.09], [-8.35, -3.7, 34.19], [-5.87, -3.7, 33.25], [-8.34, -3.7, 31.5], [-5.89, -3.7, 30.62], [-7.15, -6.07, 29.76]], "largest_force_eV_per_A": 0.047}, "notes_on_the_results": {"warnings": ["r²SCAN all but closes PrN's gap, so its edges are less sure."]}, "run_times": ["structure search with the learned potential PET-MAD and D3 (198 atoms): 244 s on 16 vCPUs (AMD EPYC).", "r²SCAN+rVV10 potentials and edges of a bulk crystal in our DFT code, 2 runs (2 to 3 atoms): 4 to 10 s each on 16 vCPUs (AMD EPYC).", "HSE06 band edges of a bulk crystal in our DFT code (2 atoms): 28 s on 16 vCPUs (AMD EPYC).", "HSE06 band edges of a bulk crystal in our DFT code (3 atoms): 6 s on 16 vCPUs (AMD EPYC).", "r²SCAN+rVV10 relaxation of a slab in our DFT code (198 atoms): 2,059 s on 16 vCPUs (AMD EPYC).", "r²SCAN+rVV10 single point of a slab in our DFT code, 3 runs (90 to 198 atoms): 34 to 326 s each on 16 vCPUs (AMD EPYC, Intel Xeon).", "r²SCAN+rVV10 relaxation of a slab in our DFT code, 2 runs (90 to 108 atoms): 24 to 111 s each on 16 vCPUs (AMD EPYC)."]}